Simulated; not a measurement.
{"reaction": "Rh(Me-amd)(CO)2 + N2H4 → Rh(NH2NH)(CO)2 + HMe-amd", "what": "Protolysis in the gas: the NH2NH of N2H4 takes the place of Me-amd on Rh, and that leaves with its H.", "abbreviations": {"HMe-amd": "N,N'-dimethylacetamidine, C4H10N2", "Me-amd": "N,N'-dimethylacetamidinate, C4H9N2"}, "about": "One reaction of two uncharged molecules in the gas. The first is a precursor for atomic layer or chemical vapour deposition, a fragment of one or the product of its earlier exchanges, and the other a co-reactant, etchant, by-product or radical that it may meet. Such reactions run where doses overlap, and are only analogues of those on a surface. The reaction was listed by rule, so the same pair may react faster in another way, and its molecules may never have been made. Each is taken as a monomer, though some, such as BH3 and many of Al's, dimerise. Formulas show which atoms are joined, and no multiple bonds.", "method": {"program": "PySCF 2.15.1, in Gaussian basis sets with density fitting. Elements beyond Kr have scalar-relativistic core potentials, and lighter ones no relativity.", "search": "The learned potential OrbMol-v2 searched each molecule's shapes, conformers and spins. It sought the path from random guesses with the bonds half made, and by drawing the free molecules together, and followed each saddle down on both sides. Isomers of one complex are taken to interconvert freely.", "structures": "The lowest few forms of each molecule and the lowest path's saddles were relaxed in ωB97X-D3(BJ), in def2-TZVP with def2-SVP on C and H. So were that path's intermediates, and the reactants' complex and the deepest one where the potential binds them by over 34 kJ/mol, in one whole spin. That functional also gave the harmonic vibrations (by finite differences), the dipoles, the Mayer bond orders and the Hirshfeld charges, whose free atoms are spherical, spin-restricted Hartree–Fock ones.", "energies": "Single points on those structures in def2-TZVPD, with no counterpoise correction. ωB97M-V is the main method, and each molecule has the spin that is lowest in it. Open shells are unrestricted, and so is a singlet saddle, pair's complex or molecule with a partly filled d shell, where ωB97X-D3(BJ) finds that lower. Those states were tested for stability only in that functional, from which the others start. The d⁰ molecules of Cr, Ru and Os were tested too, unless a doubt says otherwise, but are taken as open shells only where all four functionals prefer that by 8 kJ/mol or more, since exact exchange favours it. Other singlet molecules are restricted and untested. r²SCAN has no exact exchange, and usually puts barriers too low. Spin–orbit coupling is left out, but for the levels of free O, OH and halogen atoms, which are from separate first-order PBE0 runs in our DFT code.", "thermal_terms": "Ideal gases at 1 bar, of rigid rotors with unscaled harmonic vibrations, each in one conformer. The entropy of modes under about 100 cm⁻¹ is damped by Grimme's formula. All the methods share these terms.", "rates": "Transition-state theory from the free reactants over each saddle, with Eckart's tunnelling. That is in series with their meeting, as hard spheres 5 Å across, and with the products' parting, by detailed balance with such a meeting (or for a single product, with its falling apart at kT/h). They're forward rates, in the limit of high pressure, with any complex in a steady state. An error of 10 kJ/mol changes one eightfold at 300 °C. The shared entropies' error can be tenfold too, and isn't in the spread."}, "known_errors": ["Against measurements on small molecules, ωB97M-V missed three of our five marks. Its reaction enthalpies are off by 7 kJ/mol on average (8%) in 27 cases with no transition metal, which passed, and by 20 (24%) in 14 with one, which missed. Its 16 rates of abstraction are off threefold on average, which passed. Its 12 other rates are off twentyfold, and their changes between like cases by 106%, which missed. The worst are its only two of transition metals: Ti(NMe2)4 with NH3 is ten million times too slow, for no known reason, and Fe(CO)4 with H2, which changes spin, 20,000 times too fast. Its 20 activation energies are off by 7 kJ/mol (42%), which missed. In that order CCSD(T), which lacks that Ti case, is off by 6%, 16%, elevenfold, eightfold and 21%. Four more cases have no calculated rate. Nearly all the rates are of silanes and germanes, and none is of Mo, W, Ru, Rh or Ir, nor of an exchange between centres, a silylation, an addition to an oxo or a transfer of O.", "In 47 random cases with a rate, most of them small, a separate search from other random starts gave one over ten times higher in 1 (2%), by 300,000 times, and over ten times lower in 2.", "DFT refines only the potential's lowest saddle for a stage, unless that fails. "], "molecules": {"Rh(Me-amd)(CO)2": {"spin": "singlet", "reacting_bonds": ["Rh–N 2.07 Å, order 0.47; summed over that group's 2 donor atoms, 0.93"], "charges_e": ["Rh +0.22"], "dipole_D": 3.68, "symmetry_number": 1}, "N2H4": {"spin": "singlet", "reacting_bonds": ["H–N 1.02 Å, order 0.99"], "dipole_D": 2.04, "symmetry_number": 2}, "Rh(NH2NH)(CO)2": {"spin": "singlet", "reacting_bonds": ["Rh–N 2.01 Å, order 0.72; summed over that group's 2 donor atoms, 1.17"], "charges_e": ["Rh +0.15"], "dipole_D": 3.92, "symmetry_number": 1}, "HMe-amd": {"spin": "singlet", "reacting_bonds": ["H–N 1.00 Å, order 0.97"], "dipole_D": 2.53, "symmetry_number": 1}}, "reaction_enthalpy_at_298_K_kJ_mol": {"ωB97M-V": 39.2, "PW6B95-D3(BJ)": 35.0, "PBE0-D3(BJ)": 36.3, "r²SCAN-D4": 31.3, "range": "7.9 kJ/mol, 22% of their mean size", "signs": "agree"}, "of_which_zero_point_kJ_mol": 2.8, "reaction_entropy_at_298_K_J_mol_K": 21.6, "ωB97M-V_reaction_free_energy_at_1_bar_kJ_mol": {"100 °C": 30.3, "200 °C": 26.9, "300 °C": 23.3, "400 °C": 19.5}, "paths": [{"whole_spin": "singlet", "tries": 256, "path": "The lowest found. A lower one may exist.", "stages": [{"saddle_between": "the reactants' complex and the products' complex, by descents on the potential, whose saddle is like this one", "imaginary_mode_cm-1": "1075i", "enthalpy_over_the_free_reactants_at_298_K_kJ_mol": {"ωB97M-V": -20.7, "PW6B95-D3(BJ)": -14.1, "PBE0-D3(BJ)": -30.8, "r²SCAN-D4": -37.5, "range": "23.4 kJ/mol, 91% of their mean size", "signs": "agree"}, "of_which_zero_point_kJ_mol": -2.7, "entropy_at_298_K_J_mol_K": -179.0, "parting": ["Rh–N 2.11 Å, order 0.37", "H–N 1.30 Å, order 0.56"], "forming": ["Rh–N 2.07 Å, order 0.52; summed over that group's 2 donor atoms, 0.57", "H–N 1.26 Å, order 0.49"], "charge_on_the_first_reactants_atoms_e": 0.03, "structure_Å": "Rh 0.00 0.00 0.00; C 2.69 0.10 3.77; H 3.68 0.03 3.28; H 2.74 0.94 4.48; H 2.54 -0.83 4.34; N 1.69 0.29 2.74; C 0.41 0.49 2.98; C -0.09 0.57 4.41; H 0.62 0.12 5.11; H -1.05 0.05 4.52; H -0.24 1.62 4.70; N -0.43 0.64 1.97; C -1.81 1.02 2.26; H -2.43 0.17 2.60; H -1.88 1.81 3.03; H -2.27 1.42 1.36; C -1.70 -0.79 -0.15; O -2.71 -1.31 -0.25; C 0.46 -0.50 -1.73; O 0.78 -0.78 -2.79; N 1.90 0.78 0.27; H 1.97 0.41 1.52; H 2.64 0.46 -0.34; N 2.00 2.21 0.33; H 1.23 2.62 -0.17; H 1.86 2.47 1.31"}], "lowest_complexes_found": [{"what": "the reactants' complex", "enthalpy_over_the_free_reactants_at_298_K_kJ_mol": {"ωB97M-V": -22.9, "PW6B95-D3(BJ)": -15.4, "PBE0-D3(BJ)": -24.4, "r²SCAN-D4": -25.5, "range": "10.1 kJ/mol, 46% of their mean size", "signs": "agree"}, "entropy_at_298_K_J_mol_K": -176.0, "parting": ["Rh–N 2.08 Å, order 0.40; summed over that group's 2 donor atoms, 0.44", "H–N 1.05 Å, order 0.89"], "forming": ["Rh–N 2.12 Å, order 0.45; summed over that group's 2 donor atoms, 0.48", "H–N 1.81 Å, order 0.10"], "charge_on_the_first_reactants_atoms_e": -0.11}, {"what": "the products' complex", "enthalpy_over_the_free_reactants_at_298_K_kJ_mol": {"ωB97M-V": -19.9, "PW6B95-D3(BJ)": -15.7, "PBE0-D3(BJ)": -26.1, "r²SCAN-D4": -32.9, "range": "17.2 kJ/mol, 73% of their mean size", "signs": "agree"}, "entropy_at_298_K_J_mol_K": -169.3, "parting": ["Rh–N 2.14 Å, order 0.31", "H–N 1.73 Å, order 0.17"], "forming": ["Rh–N 2.04 Å, order 0.58; summed over that group's 2 donor atoms, 0.63", "H–N 1.05 Å, order 0.87"], "charge_on_the_first_reactants_atoms_e": 0.14}]}], "rates": {"°C": [100, 200, 300, 400], "log10_rate_constant_cm3_per_molecule_and_s": {"ωB97M-V": [-13.8, -13.3, -13.5, -13.7], "PW6B95-D3(BJ)": [-13.9, -14.0, -14.1, -14.2], "PBE0-D3(BJ)": [-13.4, -12.5, -12.6, -12.9], "r²SCAN-D4": [-12.7, -11.8, -12.0, -12.4], "range": [1.2, 2.2, 2.1, 1.8]}, "ωB97M-V_log10_chance_per_collision": [-4.5, -4.0, -4.2, -4.4], "ωB97M-V_limited_at_300_°C_by": "a saddle", "ωB97M-V_tunnelling_factor_at_the_highest_saddle": [1.0, 1.0, 1.0, 1.0]}, "doubts": ["Some of these results are doubtful; see the notes after them."], "notes_on_the_results": {"doubts": ["Its highest saddle lies below the free reactants in electronic energy, where transition-state theory overstates the rate. No barrier was sought on the way into the complex before it."]}, "run_times": ["search over shapes, conformers and spins, with the learned potential OrbMol-v2, 4 runs (6 to 20 atoms): 16 to 113 s each on 4 vCPUs (AMD EPYC, Intel Xeon).", "ωB97X-D3(BJ) relaxations and vibrations, and single points in four functionals, in PySCF (20 atoms): 1,319 s on 16 vCPUs (AMD EPYC).", "ωB97X-D3(BJ) relaxations and vibrations, and single points in four functionals, in PySCF (6 atoms): 35 s on 4 vCPUs (AMD EPYC).", "ωB97X-D3(BJ) relaxations and vibrations, and single points in four functionals, in PySCF, 2 runs (10 to 16 atoms): 498 to 518 s each on 8 vCPUs (AMD EPYC, Intel Xeon).", "search for a reaction's path, with the learned potential OrbMol-v2, 3 runs (26 atoms): 1,262 to 1,846 s each on 16 vCPUs (AMD EPYC).", "ωB97X-D3(BJ) saddle search and vibrations, and single points in four functionals, in PySCF (26 atoms): 3,142 s on 16 vCPUs (AMD EPYC).", "ωB97X-D3(BJ) relaxation of a complex, its vibrations, and single points in four functionals, in PySCF, 2 runs (26 atoms): 3,705 to 7,135 s each on 16 vCPUs (AMD EPYC)."]}